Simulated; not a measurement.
{"series": "Wet etching by water, helped by H₂PO₄⁻, with 3 further water molecules: SiF₃ bound to SiH₃ through a bridge", "what_changes": "the bridge", "about": "These values are gathered from the members' own records, and the series may have further members that aren't given here. A pair of members is compared in the methods that have both. The methods disagree on it if two put it in opposite orders, each by more than any stated margin, and it's otherwise too close to tell if one is within that margin. Signs are counted likewise. A percentage is null where the mean size is within the margin. Agreement between methods doesn't show that they're right.", "quantities": [{"quantity": "the free-energy barrier at 25 °C, in kJ/mol, as the largest rise from the separate reactants, their complex or an intermediate", "methods_and_checks": ["Each cluster is a free molecule, whose name gives the bond that breaks after a dash, or as atoms 1 and 2 of its SMILES, and one step's rate isn't a film's etch rate. The functionals' values are def2-TZVPD single points by PySCF 2.15.1, in SMD water unless another continuum is named, on B3LYP-D4's structures, which a learned potential proposed, and with B3LYP-D4's vibrations. Any CCSD(T) is Psi4 1.11's DLPNO, with MP2's correction to the basis limit and ωB97M-V's solvation. The separate reactants are the cluster alone, and the etchant with its waters, each at 1 mol/L but for water, which is pure. Every method's barrier is along the path whose top is the lowest found by ωB97M-V, though it may start from a minimum beside that path, and every method's highest free energy is on that same path, which needn't be the lowest by the other methods. These calculations missed their check against measurements. ωB97M-V's barriers are 13 kJ/mol (17%) off on average for molecules in water, and order 49 of 53 clearly different pairs rightly, but its differences are about as far off as the measured ones are large. Against films' etch rates it's 27 kJ/mol (30%) off for Si, Ge and their compounds, and 44 (54%) too low for metals' oxides. It orders only 24 of 35 clear pairs of films rightly, and wrongly makes nitride faster than silica in dilute HF, and Ge slower than Si in H₂O₂.", "Water's own path also runs in such a bath, so a barrier above water's doesn't mean that this etchant slows the step."], "members": [{"member": "SiF₃–OSiH₃", "note": "Associative. Its record lists a doubt.", "ωB97M-V": 47.8, "PBE0-D3(BJ)": 44.6, "r²SCAN-D4": 45.6, "LC-ωPBE-D3(BJ)": 51.6}, {"member": "SiF₃–NHSiH₃", "note": "Associative.", "PBE0-D3(BJ)": 43.5, "r²SCAN-D4": 44.6, "LC-ωPBE-D3(BJ)": 51.1, "ωB97M-V in C-PCM": 47.2}]}, {"quantity": "the path's highest free energy above the separate reactants at 25 °C, in kJ/mol", "methods_and_checks": ["Each cluster is a free molecule, whose name gives the bond that breaks after a dash, or as atoms 1 and 2 of its SMILES, and one step's rate isn't a film's etch rate. The functionals' values are def2-TZVPD single points by PySCF 2.15.1, in SMD water unless another continuum is named, on B3LYP-D4's structures, which a learned potential proposed, and with B3LYP-D4's vibrations. Any CCSD(T) is Psi4 1.11's DLPNO, with MP2's correction to the basis limit and ωB97M-V's solvation. The separate reactants are the cluster alone, and the etchant with its waters, each at 1 mol/L but for water, which is pure. Every method's barrier is along the path whose top is the lowest found by ωB97M-V, though it may start from a minimum beside that path, and every method's highest free energy is on that same path, which needn't be the lowest by the other methods. These calculations missed their check against measurements. ωB97M-V's barriers are 13 kJ/mol (17%) off on average for molecules in water, and order 49 of 53 clearly different pairs rightly, but its differences are about as far off as the measured ones are large. Against films' etch rates it's 27 kJ/mol (30%) off for Si, Ge and their compounds, and 44 (54%) too low for metals' oxides. It orders only 24 of 35 clear pairs of films rightly, and wrongly makes nitride faster than silica in dilute HF, and Ge slower than Si in H₂O₂.", "Water's own path also runs in such a bath, so a barrier above water's doesn't mean that this etchant slows the step."], "members": [{"member": "SiF₃–OSiH₃", "ωB97M-V": 32.8, "PBE0-D3(BJ)": 32.4, "r²SCAN-D4": 28.9, "LC-ωPBE-D3(BJ)": 34.2, "ωB97M-V in C-PCM": 34.9}, {"member": "SiF₃–NHSiH₃", "ωB97M-V": 24.4, "PBE0-D3(BJ)": 21.5, "r²SCAN-D4": 14.2, "LC-ωPBE-D3(BJ)": 18.5, "ωB97M-V in C-PCM": 26.4}], "agreement": {"margin": 4.0, "all methods": {"on_each_member's_sign": {"agree": 2, "disagree": 0}, "on_each_pair's_order": {"agree": 1, "disagree": 0}}, "PBE0-D3(BJ) against ωB97M-V": {"on_each_member's_sign": {"agree": 2, "disagree": 0}, "on_each_pair's_order": {"agree": 1, "disagree": 0}, "mean_difference": -1.65, "mean_absolute_difference_as_percent_of_the_mean_size": 5.8, "mean_absolute_difference_in_changes_between_members_as_percent_of_their_mean_size": 29.8}, "r²SCAN-D4 against ωB97M-V": {"on_each_member's_sign": {"agree": 2, "disagree": 0}, "on_each_pair's_order": {"agree": 1, "disagree": 0}, "mean_difference": -7.05, "mean_absolute_difference_as_percent_of_the_mean_size": 24.7, "mean_absolute_difference_in_changes_between_members_as_percent_of_their_mean_size": 75.0}, "LC-ωPBE-D3(BJ) against ωB97M-V": {"on_each_member's_sign": {"agree": 2, "disagree": 0}, "on_each_pair's_order": {"agree": 1, "disagree": 0}, "mean_difference": -2.25, "mean_absolute_difference_as_percent_of_the_mean_size": 12.8, "mean_absolute_difference_in_changes_between_members_as_percent_of_their_mean_size": 86.9}, "ωB97M-V in C-PCM against ωB97M-V": {"on_each_member's_sign": {"agree": 2, "disagree": 0}, "on_each_pair's_order": {"agree": 1, "disagree": 0}, "mean_difference": 2.05, "mean_absolute_difference_as_percent_of_the_mean_size": 7.2, "mean_absolute_difference_in_changes_between_members_as_percent_of_their_mean_size": 1.2}}}]}